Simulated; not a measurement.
{"series": "Reactions with N2H4 in the gas: protolysis, by its H–NH2NH, at a precursor's dmpd", "what_changes": "the precursor, which may be a fragment of one or the product of its earlier exchanges, and may never have been made", "about": "These values are gathered from the members' own records, and the series may have further members that aren't given here. A pair of members is compared in the methods that have both. The methods disagree on it if two put it in opposite orders, each by more than any stated margin, and it's otherwise too close to tell if one is within that margin. Signs are counted likewise. A percentage is null where the mean size is within the margin. Agreement between methods doesn't show that they're right.", "quantities": [{"quantity": "the reaction's enthalpy at 298 K, in kJ/mol", "methods_and_checks": ["Single points in def2-TZVPD in PySCF, on ωB97X-D3(BJ) structures (or in a few cases ωB97X-V's) that the learned potential OrbMol-v2 proposed, with harmonic thermal terms. Each is one reaction of free molecules in the gas, which was listed by rule, and the pair may react faster in another way. Against measurements on small molecules, ωB97M-V missed three of our five marks. Its reaction enthalpies are off by 7 kJ/mol on average (8%) in 27 cases with no transition metal, which passed, and by 20 (24%) in 14 with one, which missed. Its 16 rates of abstraction are off threefold on average, which passed. Its 12 other rates are off twentyfold, and their changes between like cases by 106%, which missed. The worst are its only two of transition metals: Ti(NMe2)4 with NH3 is ten million times too slow, for no known reason, and Fe(CO)4 with H2, which changes spin, 20,000 times too fast. Its 20 activation energies are off by 7 kJ/mol (42%), which missed. In that order CCSD(T), which lacks that Ti case, is off by 6%, 16%, elevenfold, eightfold and 21%. Four more cases have no calculated rate. Nearly all the rates are of silanes and germanes, and none is of Mo, W, Ru, Rh or Ir, nor of an exchange between centres, a silylation, an addition to an oxo or a transfer of O."], "members": [{"member": "Ru(EtCp)(dmpd) + N2H4 → Ru(NH2NH)(EtCp) + Hdmpd (dmpd is 2,4-dimethylpentadienyl, C7H11) (EtCp is ethylcyclopentadienyl, C7H9)", "ωB97M-V": 150.6, "PW6B95-D3(BJ)": 146.3, "PBE0-D3(BJ)": 153.8, "r²SCAN-D4": 144.4}, {"member": "Ru(dmpd)2 + N2H4 → Ru(NH2NH)(dmpd) + Hdmpd (dmpd is 2,4-dimethylpentadienyl, C7H11)", "ωB97M-V": 119.2, "PW6B95-D3(BJ)": 114.4, "PBE0-D3(BJ)": 117.6, "r²SCAN-D4": 108.1}], "agreement": {"margin": 4.0, "all methods": {"on_each_member's_sign": {"agree": 2, "disagree": 0}, "on_each_pair's_order": {"agree": 1, "disagree": 0}}, "PW6B95-D3(BJ) against ωB97M-V": {"on_each_member's_sign": {"agree": 2, "disagree": 0}, "on_each_pair's_order": {"agree": 1, "disagree": 0}, "mean_difference": -4.55, "mean_absolute_difference_as_percent_of_the_mean_size": 3.4, "mean_absolute_difference_in_changes_between_members_as_percent_of_their_mean_size": 1.6}, "PBE0-D3(BJ) against ωB97M-V": {"on_each_member's_sign": {"agree": 2, "disagree": 0}, "on_each_pair's_order": {"agree": 1, "disagree": 0}, "mean_difference": 0.8, "mean_absolute_difference_as_percent_of_the_mean_size": 1.8, "mean_absolute_difference_in_changes_between_members_as_percent_of_their_mean_size": 15.3}, "r²SCAN-D4 against ωB97M-V": {"on_each_member's_sign": {"agree": 2, "disagree": 0}, "on_each_pair's_order": {"agree": 1, "disagree": 0}, "mean_difference": -8.65, "mean_absolute_difference_as_percent_of_the_mean_size": 6.4, "mean_absolute_difference_in_changes_between_members_as_percent_of_their_mean_size": 15.6}}}, {"quantity": "the enthalpy of the fastest path's highest saddle over the free reactants at 298 K, in kJ/mol", "methods_and_checks": ["Single points in def2-TZVPD in PySCF, on ωB97X-D3(BJ) structures (or in a few cases ωB97X-V's) that the learned potential OrbMol-v2 proposed, with harmonic thermal terms. Each is one reaction of free molecules in the gas, which was listed by rule, and the pair may react faster in another way. Against measurements on small molecules, ωB97M-V missed three of our five marks. Its reaction enthalpies are off by 7 kJ/mol on average (8%) in 27 cases with no transition metal, which passed, and by 20 (24%) in 14 with one, which missed. Its 16 rates of abstraction are off threefold on average, which passed. Its 12 other rates are off twentyfold, and their changes between like cases by 106%, which missed. The worst are its only two of transition metals: Ti(NMe2)4 with NH3 is ten million times too slow, for no known reason, and Fe(CO)4 with H2, which changes spin, 20,000 times too fast. Its 20 activation energies are off by 7 kJ/mol (42%), which missed. In that order CCSD(T), which lacks that Ti case, is off by 6%, 16%, elevenfold, eightfold and 21%. Four more cases have no calculated rate. Nearly all the rates are of silanes and germanes, and none is of Mo, W, Ru, Rh or Ir, nor of an exchange between centres, a silylation, an addition to an oxo or a transfer of O."], "members": [{"member": "Ru(EtCp)(dmpd) + N2H4 → Ru(NH2NH)(EtCp) + Hdmpd (dmpd is 2,4-dimethylpentadienyl, C7H11) (EtCp is ethylcyclopentadienyl, C7H9)", "ωB97M-V": 88.7, "PW6B95-D3(BJ)": 84.7, "PBE0-D3(BJ)": 70.1, "r²SCAN-D4": 48.0}, {"member": "Ru(dmpd)2 + N2H4 → Ru(NH2NH)(dmpd) + Hdmpd (dmpd is 2,4-dimethylpentadienyl, C7H11)", "ωB97M-V": 71.2, "PW6B95-D3(BJ)": 64.3, "PBE0-D3(BJ)": 46.9, "r²SCAN-D4": 23.2}], "agreement": {"margin": 4.0, "all methods": {"on_each_member's_sign": {"agree": 2, "disagree": 0}, "on_each_pair's_order": {"agree": 1, "disagree": 0}}, "PW6B95-D3(BJ) against ωB97M-V": {"on_each_member's_sign": {"agree": 2, "disagree": 0}, "on_each_pair's_order": {"agree": 1, "disagree": 0}, "mean_difference": -5.45, "mean_absolute_difference_as_percent_of_the_mean_size": 6.8, "mean_absolute_difference_in_changes_between_members_as_percent_of_their_mean_size": 16.6}, "PBE0-D3(BJ) against ωB97M-V": {"on_each_member's_sign": {"agree": 2, "disagree": 0}, "on_each_pair's_order": {"agree": 1, "disagree": 0}, "mean_difference": -21.5, "mean_absolute_difference_as_percent_of_the_mean_size": 26.8, "mean_absolute_difference_in_changes_between_members_as_percent_of_their_mean_size": 32.6}, "r²SCAN-D4 against ωB97M-V": {"on_each_member's_sign": {"agree": 2, "disagree": 0}, "on_each_pair's_order": {"agree": 1, "disagree": 0}, "mean_difference": -44.4, "mean_absolute_difference_as_percent_of_the_mean_size": 55.5, "mean_absolute_difference_in_changes_between_members_as_percent_of_their_mean_size": 41.7}}}]}